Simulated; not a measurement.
{"property": "how strain changes a point defect's energies", "host": "α-quartz", "formula": "SiO2", "defect": "C on a site of Si paired with a vacancy of O", "symbol": "C_Si–v_O", "method": "Plane-wave PAW DFT, in a supercell of 144 sites with one k-point away from Γ, Gaussian smearing of 0.01 eV and no symmetry, at 0 K and without vibrations, dispersion or spin–orbit coupling. Each charge starts from its own lowest site, structure and spin, which a search of many sites, rebonded shapes and random moves had found in r²SCAN and HSE06, without strain and with an older build. HSE06 relaxed the atoms to 0.005 eV/Å without strain, and to 0.01 at each strain of the series. DD-r²SCAN and r²SCAN each moved the atoms again, without strain. Each method has its own lattice and elastic constants, and its cutoff's middle is 510 eV in HSE06, 570 eV in DD-r²SCAN and 570 eV in r²SCAN. DD-r²SCAN is a dielectric-dependent global hybrid on r²SCAN, whose 41.7% of exact exchange is the inverse of r²SCAN's optical permittivity. G₀W₀ gives only the slope of the host's gap, on r²SCAN's orbitals and lattice and among 4×4×2 k-points, and warned that its gap or screening isn't converged. Each relaxed cell was searched for lower electronic states, with an open shell's net spin held. A strained one starts from the unstrained structure and magnetic order, so another form may come lower under strain. Dipoles come from the stress less the perfect supercell's, averaged over the defect's own symmetry. Charged formation energies have Kumagai and Oba's correction, with r²SCAN's static permittivity and its slope in the strain. Their dipoles take the band edge's own slope, in place of the program's estimated offset.", "known_error": "Against measurements, and as a share of their mean size, HSE06 missed the volumes of 12 dopants in Si, Ge, GaAs and diamond by 20% on average, the pressure shifts of 16 levels in Si, Ge, GaAs and InP by 19%, and the traceless dipoles of 6 defects in Si and diamond by 26%, with every clear sign right. Most of those levels' shifts are largely the band's own. No other host was checked, and so no oxide or nitride.", "definitions": "Strain and stress are positive in tension. The conventional cell's a lies along x and its b in the plane of x and y, and tensors are listed as xx, yy, zz, yz, xz and xy. The elastic dipole is minus the formation energy's slope in the strain, with the atoms' chemical potentials fixed. The relaxation volume is that energy's slope in the pressure, where 1 Å³ is 6.24 meV/GPa. It's the crystal's change of volume at a fixed number of sites. An atom's listed neighbours are only its nearest, and may leave out bonds that are over about a tenth longer. So these volumes and the series leave out the new site that a vacancy's atom may take elsewhere, which its formation volume and enthalpy would include. A charged defect's values depend on where its electrons go, and have the Fermi level tied to the valence band's top unless they name the conduction band. Where a strain splits either edge, dipoles and slopes take its mean, while the series takes the highest valence state and the lowest conduction one. Under biaxial strain the crystal is a film on the named plane with a free face, and under uniaxial stress a bar along the named direction with free sides, both by linear elasticity. Slopes are for the printed orientation under each equivalent plane or direction. The series takes at each sign the one that lowers the energy most, as if the defect could turn. Each charge is oriented and turned by itself, so the difference of two charges' printed slopes needn't be a level's. The values hold only for the printed form and its copies under the host's symmetry. Any form on an unlike site or along an unlike bond wasn't strained, though it can lie close in energy and have slopes of the other sign.", "notes": ["In this host relaxation volumes, and the slopes that follow from them, can depend on the supercell's size. In r²SCAN a larger supercell changed 5 of 14 tested states' relaxation volumes in this host by 12 to 26%.", "A charged state's volume from the pressure series' energies is rough in this host. A level that involves a strongly relaxed state can depend on the cell. ", "By the search it can also take the charge -3, 0 and +2, at which it wasn't strained.", "All the methods share a supercell and k-point that needn't have the host's symmetry. Where an unpaired electron has nearly equal orbitals to choose from, that can pick one or turn the dipole.", "In HSE06 even the far atoms around the charge -1 moved by a mean 0.15 Å, so its dipole probably depends on the supercell.", "In HSE06 even the far atoms around the charge -2 moved by a mean 0.12 Å, so its dipole probably depends on the supercell."], "host_crystal": {"space_group": "P3_221", "a_b_c_Å": {"HSE06": [4.982, 4.982, 5.467], "DD-r²SCAN": [4.904, 4.904, 5.392], "r²SCAN": [4.919, 4.919, 5.416]}, "volume_per_atom_Å3": {"HSE06": 13.06, "DD-r²SCAN": 12.48, "r²SCAN": 12.61}, "bulk_modulus_GPa": {"HSE06": 32, "DD-r²SCAN": 36, "r²SCAN": 38}, "elastic_constants_in_HSE06_GPa": {"C11": 87, "C12": -3, "C13": 7, "C14": 20, "C24": -20, "C33": 94, "C44": 55, "C56": 20, "C66": 45}, "band_gap_eV": {"HSE06": 7.7, "DD-r²SCAN": 10.63, "r²SCAN": 6.61}, "gap_under_pressure_meV_per_GPa": {"HSE06": 105.0, "DD-r²SCAN": 129.0, "r²SCAN": 93.1, "G₀W₀": 77.2}, "dipole_to_add_per_unit_charge_for_the_conduction_band_in_HSE06_eV": [3.5, 3.5, 3.0, 0.0, 0.0, 0.0]}, "states": [{"charge": -1, "net_spin_μB": 1, "structure_in_HSE06": {"point_group_within_0.04_Å": "1", "in_words": "One C lies between the sites, with 2 O at 1.34 to 1.38 Å and 1 Si at 1.89 Å. One O lies between the sites, with 1 Si at 1.60 Å and 1 Si at 1.89 Å. One Si lies between the sites, with 5 O at 1.64 to 1.89 Å. A site of O, which in the perfect crystal has 2 neighbours at a mean 1.61 Å, is empty, with 1 Si at 1.49 Å from its middle. A site of Si, which in the perfect crystal has 4 neighbours at a mean 1.61 Å, is empty, with 1 O at 1.10 Å, 1 O at 1.72 Å and 1 O at 2.10 Å from its middle. A site of Si, which in the perfect crystal has 4 neighbours at a mean 1.61 Å, is empty, with 1 O at 1.36 Å and 1 O at 1.52 Å from its middle. In all, the count of empty sites is 5, and that of guests and atoms off their own sites 4. The host's other largest moves are O by 0.60 Å, O by 0.59 Å, O by 0.58 Å and O by 0.56 Å. The largest moments, in μB, are 0.56 on C, 0.13 on O, 0.10 on O and 0.10 on Si.", "nearest_atoms_Å": ["O -0.36 0.78 -1.08", "Si -1.07 -0.28 0.30", "C 1.55 -1.03 -0.37", "O -1.12 0.90 1.44", "O -1.73 -1.54 1.48", "O 0.37 -1.17 0.27", "O 1.53 -1.39 -1.70", "Si 3.07 -0.77 0.71", "Si -0.66 1.52 -2.46", "O -2.48 -0.33 -0.54", "O 4.39 -0.99 -0.19", "O -5.49 3.91 0.12"]}, "Bader_charges_and_volumes_in_HSE06": "C +0.47 e and 11.9 Å³; O -1.64 e and 17.9 Å³; Si +3.34 e and 2.8 Å³; the perfect host's O -1.68 e and 18.2 Å³; the perfect host's Si +3.35 e and 2.7 Å³", "elastic_dipole_eV": {"HSE06": [-6.2, -0.6, -16.7, 1.9, -1.8, -9.1], "DD-r²SCAN": [-4.5, 1.1, -15.7, 1.9, -3.0, -7.5], "r²SCAN": [-3.4, 1.5, -14.6, 1.6, -2.8, -6.2]}, "relaxation_volume_Å3": {"HSE06": -36.3, "DD-r²SCAN": -25.2, "r²SCAN": -19.7}, "relaxation_volume_with_the_Fermi_level_at_the_conduction_band_Å3": {"HSE06": -53.1, "DD-r²SCAN": -45.9, "r²SCAN": -34.6}, "slopes_of_the_formation_energy": {"meV_per_%_of_biaxial_strain": {"(0 0 1)": {"HSE06": 43, "DD-r²SCAN": 9, "r²SCAN": -15}}, "meV_per_%_of_strain_under_uniaxial_stress": {"[1 0 0]": {"HSE06": 57, "DD-r²SCAN": 43, "r²SCAN": 28}, "[1 1 0]": {"HSE06": 79, "DD-r²SCAN": 47, "r²SCAN": 30}, "[0 1 0]": {"HSE06": -74, "DD-r²SCAN": -79, "r²SCAN": -77}}}}, {"charge": -2, "net_spin_μB": 0, "structure_in_HSE06": {"point_group_within_0.1_Å": "1", "in_words": "One C lies between the sites, with 2 O at 1.42 to 1.43 Å and 1 Si at 1.83 Å. A site of O, which in the perfect crystal has 2 neighbours at a mean 1.61 Å, is empty, with 1 Si at 1.25 Å from its middle. A site of Si, which in the perfect crystal has 4 neighbours at a mean 1.61 Å, is empty, with 1 O at 1.35 Å, 1 O at 1.66 Å and 1 O at 1.97 Å from its middle. The host's other largest moves are O by 0.69 Å, O by 0.62 Å, Si by 0.54 Å and O by 0.54 Å.", "nearest_atoms_Å": ["C -0.57 -0.47 -0.26", "Si -0.73 1.09 -1.19", "O -0.59 -0.56 1.17", "O 0.23 -1.53 -0.77", "O 2.49 -0.46 0.78", "O -1.68 2.16 -0.35"]}, "Bader_charges_and_volumes_in_HSE06": "C -0.03 e and 13.8 Å³", "elastic_dipole_eV": {"HSE06": [6.1, -11.1, -6.1, 8.4, 5.1, 4.8], "DD-r²SCAN": [7.3, -8.9, -5.3, 9.5, 5.4, 4.5], "r²SCAN": [6.8, -7.0, -4.4, 8.6, 5.1, 4.2]}, "relaxation_volume_Å3": {"HSE06": -17.7, "DD-r²SCAN": -9.3, "r²SCAN": -5.5}, "relaxation_volume_with_the_Fermi_level_at_the_conduction_band_Å3": {"HSE06": -51.3, "DD-r²SCAN": -50.7, "r²SCAN": -35.3}, "slopes_of_the_formation_energy": {"meV_per_%_of_biaxial_strain": {"(0 0 1)": {"HSE06": 41, "DD-r²SCAN": 8, "r²SCAN": -8}}, "meV_per_%_of_strain_under_uniaxial_stress": {"[1 0 0]": {"HSE06": -38, "DD-r²SCAN": -50, "r²SCAN": -53}, "[1 1 0]": {"HSE06": 22, "DD-r²SCAN": 5, "r²SCAN": -5}, "[0 1 0]": {"HSE06": 75, "DD-r²SCAN": 55, "r²SCAN": 49}}}}], "levels": [{"transition": "(-1/-2)", "notes": ["In r²SCAN it lies outside the gap."], "above_the_valence_band_eV": {"HSE06": 7.42, "DD-r²SCAN": 9.55, "r²SCAN": 6.64}, "growth_of_its_distance_from_the_valence_band_meV_per_GPa": {"HSE06": 116, "DD-r²SCAN": 99, "r²SCAN": 89}, "growth_of_its_distance_from_the_conduction_band_meV_per_GPa": {"HSE06": -11, "DD-r²SCAN": 30, "r²SCAN": 4}}], "agreement_of_the_methods": "Each of the defect's volumes and slopes has 3 methods. Of the 14 that aren't close to zero, they differ on the sign of 4 (the biaxial slope for the charge -1 on (0 0 1), the biaxial slope for the charge -2 on (0 0 1), the uniaxial slope for the charge -2 on [1 1 0] and the shift of (-1/-2) from the conduction band), and their range is a median 48% of the largest size. They agree on the order of the charges' volumes.", "series_in_HSE06": {"hydrostatic_pressure": {"volume_change_%": [-1.5, 0.0, 1.5], "pressure_GPa": [0.52, 0.0, -0.45], "band_gap_eV": [7.754, 7.702, 7.649], "charge_-1": {"change_in_formation_energy_meV": [-98, 0, 116], "mean_distance_from_C_to_its_2_nearest_O_Å": [1.362, 1.363, 1.365], "mean_distance_from_an_empty_site_of_O_to_its_neighbours_less_any_that_has_left_its_site_Å": [1.475, 1.492, 1.508]}, "charge_-2": {"change_in_formation_energy_meV": [-41, 0, 50], "mean_distance_from_C_to_its_2_nearest_O_Å": [1.426, 1.428, 1.43], "mean_distance_from_an_empty_site_of_O_to_its_neighbours_less_any_that_has_left_its_site_Å": [1.258, 1.25, 1.243]}, "(-1/-2)_above_the_valence_band_eV": [7.477, 7.419, 7.353]}, "biaxial_strain_on_(0 0 1)": {"strain_%": [-2.0, -1.0, 0.0, 1.0, 2.0], "stress_GPa": [-1.82, -0.88, 0.0, 0.78, 1.53], "volume_change_per_unit_strain": 1.85, "band_gap_eV": [7.834, 7.768, 7.702, 7.633, 7.55], "rise_of_the_valence_top_beyond_its_mean_slope_meV": [-1, -1, 0, 4, 21], "charge_-1": {"change_in_formation_energy_meV": [-44, -30, 0, 60, 212], "mean_distance_from_C_to_its_2_nearest_O_Å": [1.362, 1.362, 1.363, 1.365, 1.368], "mean_distance_from_an_empty_site_of_O_to_its_neighbours_less_any_that_has_left_its_site_Å": [1.435, 1.464, 1.492, 1.52, 1.556]}, "charge_-2": {"change_in_formation_energy_meV": [-40, -24, 0, 39, 132], "mean_distance_from_C_to_its_2_nearest_O_Å": [1.425, 1.426, 1.428, 1.43, 1.433], "mean_distance_from_an_empty_site_of_O_to_its_neighbours_less_any_that_has_left_its_site_Å": [1.28, 1.262, 1.25, 1.242, 1.241]}, "(-1/-2)_above_the_valence_band_eV": [7.423, 7.425, 7.419, 7.399, 7.34]}, "uniaxial_stress_along_[1 0 0]_unless_another_is_named": {"strain_%": [-1.0, 0.0, 1.0], "stress_GPa": [-0.8, 0.0, 0.8], "volume_change_per_unit_strain": 0.89, "band_gap_eV": [7.733, 7.702, 7.657], "rise_of_the_valence_top_beyond_its_mean_slope_meV": [0, 0, 13], "charge_-1": {"direction": ["[1 1 0]", null, "[0 1 0]"], "change_in_formation_energy_meV": [-63, 0, -88], "mean_distance_from_C_to_its_2_nearest_O_Å": [1.363, 1.363, 1.363], "mean_distance_from_an_empty_site_of_O_to_its_neighbours_less_any_that_has_left_its_site_Å": [1.488, 1.492, 1.512]}, "charge_-2": {"direction": ["[0 1 0]", null, "[1 0 0]"], "change_in_formation_energy_meV": [-59, 0, -65], "mean_distance_from_C_to_its_2_nearest_O_Å": [1.426, 1.428, 1.429], "mean_distance_from_an_empty_site_of_O_to_its_neighbours_less_any_that_has_left_its_site_Å": [1.262, 1.25, 1.259]}, "(-1/-2)_above_the_valence_band_eV": [7.423, 7.419, 7.443]}}, "run_times": ["HSE06 relaxation and search for lower states of the perfect supercell, in the DFT code (144 atoms): 24 s on one H200.", "HSE06 relaxation and search for lower states, in the DFT code, 2 runs (143 atoms): 1,665 to 1,983 s each on 8 vCPUs (AMD EPYC 9755).", "HSE06 relaxations and searches for lower states under strain of the perfect supercell, in the DFT code, 2 runs (144 atoms): 36 to 37 s each on one H100.", "HSE06 relaxations and searches for lower states under strain of the perfect supercell, in the DFT code, 3 runs (144 atoms): 38 to 68 s each on one H200.", "HSE06 relaxations and searches for lower states under strain, in the DFT code, 2 runs (143 atoms): 14,044 to 20,550 s each on 8 vCPUs (Intel Xeon).", "HSE06 relaxation and search for lower states, in the DFT code, 2 runs (143 atoms): 27 to 31 s each on one H100.", "DD-r²SCAN relaxation and search for lower states of the perfect supercell, in the DFT code (144 atoms): 47 s on one H200.", "DD-r²SCAN relaxation and search for lower states, in the DFT code, 2 runs (143 atoms): 38 to 39 s each on one H100.", "r²SCAN relaxation and search for lower states of the perfect supercell, in the DFT code (144 atoms): 97 s on 8 vCPUs (AMD EPYC).", "r²SCAN relaxation and search for lower states, in the DFT code, 2 runs (143 atoms): 172 to 598 s each on 8 vCPUs (AMD EPYC, Intel Xeon)."]}